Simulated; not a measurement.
{"material": "amorphous Si₁₉As₇Se₄₈.₁Te₂₅.₉", "family": "chalcogenide glasses", "design": {"Ge": 0, "As": 7, "Sb": 0, "Si": 19, "Ga": 0, "chalcogens": {"Se": 65, "Te": 35}}, "nominal_atomic_percent": {"Si": 19, "As": 7, "Se": 48.1, "Te": 25.9}, "method": "One small cell of this glass, which a learned potential quenched from the melt. r²SCAN-D3 in the DFT code relaxed the atoms without spin, in a cell whose volume the potential had set, and HSE06 was run on the result. A gap lies between a cell's highest filled and lowest empty levels at Γ. The gap without tail states leaves about four orbitals per hundred atoms out of each band. The formation energy is from the elements' crystals, with no correction. The quench is many orders of magnitude faster than any real melt's, and the glass has no hydrogen or pores, so a deposited film may be denser or lighter. This composition may crystallise or unmix when it is really melted. In tests r²SCAN-D3 lowered the potential's resting cells by 20 to 75 meV/atom, so the potential's structures are approximate.", "check_against_measurements": "None of these values has been checked against measurements.", "atoms_in_the_cell": {"As": 6, "Se": 39, "Si": 15, "Te": 21}, "shows_crystalline_order": false, "formation_energy_ev_per_atom": -0.195, "r2scan_gap_ev": 1.119, "r2scan_gap_without_tail_states_ev": 1.723, "hse06_gap_ev": 1.573, "hse06_gap_without_tail_states_ev": 2.2, "relaxation": {"converged": true, "steps": 58, "energy_change_ev": -2.699, "largest_force_left_ev_per_angstrom": 0.052}, "structure_from_the_learned_potential": {"cubic_cell_side_angstrom": 13.989, "positions_angstrom": {"As": [[4.11, 12.381, 1.327], [4.575, 12.1, 5.209], [1.555, 1.669, 5.94], [10.626, 12.626, 4.501], [5.863, 7.098, 0.699], [10.275, 8.99, 9.105]], "Se": [[6.8, 11.134, 5.072], [11.073, 12.918, 13.366], [10.773, 2.481, 11.971], [6.884, 8.927, 1.954], [6.516, 5.247, 2.11], [9.005, 12.941, 2.683], [12.567, 9.085, 8.322], [6.02, 2.754, 8.651], [5.725, 1.679, 1.586], [12.303, 12.052, 2.809], [12.927, 5.573, 7.608], [9.314, 5.882, 13.599], [13.988, 1.209, 12.66], [12.851, 6.414, 1.005], [11.587, 1.619, 1.642], [3.672, 7.524, 1.656], [0.167, 10.944, 5.587], [4.644, 10.944, 13.457], [13.508, 0.763, 4.963], [3.751, 4.311, 13.634], [12.76, 4.147, 4.094], [13.165, 2.088, 8.992], [11.015, 7.473, 10.821], [8.149, 2.425, 9.592], [7.597, 13.338, 13.156], [10.37, 9.186, 0.126], [13.61, 7.545, 4.567], [4.423, 0.541, 12.184], [3.539, 10.711, 3.267], [5.136, 7.694, 5.031], [10.118, 6.833, 3.22], [3.876, 10.619, 7.023], [7.162, 3.194, 12.841], [5.836, 11.626, 10.186], [12.175, 12.804, 7.871], [7.026, 8.746, 7.936], [7.483, 8.618, 11.686], [1.697, 11.152, 9.795], [1.864, 13.749, 7.429]], "Si": [[5.762, 3.738, 0.592], [4.901, 8.821, 3.055], [5.713, 9.524, 6.251], [9.493, 7.853, 12.468], [10.66, 7.088, 1.011], [10.96, 13.407, 1.6], [13.919, 5.497, 5.553], [0.198, 4.148, 8.854], [5.64, 12.6, 12.236], [12.323, 6.225, 3.217], [12.934, 2.625, 11.214], [6.253, 1.163, 13.402], [13.936, 13.058, 6.425], [11.842, 1.076, 13.429], [12.245, 10.753, 6.842]], "Te": [[1.575, 12.754, 0.853], [10.215, 10.214, 5.469], [5.628, 6.655, 8.456], [9.479, 4.507, 8.983], [1.021, 9.822, 13.559], [6.806, 1.367, 4.98], [6.41, 6.361, 11.088], [3.273, 1.043, 4.005], [1.714, 1.623, 1.821], [2.805, 8.824, 9.749], [2.398, 4.99, 5.609], [2.308, 7.731, 12.198], [5.602, 0.587, 7.307], [2.445, 4.416, 1.843], [2.65, 4.206, 8.281], [9.384, 1.894, 5.753], [8.042, 12.466, 9.176], [9.089, 4.56, 6.288], [0.015, 4.891, 11.254], [9.996, 11.166, 10.595], [13.76, 10.968, 11.438]]}}, "structure_relaxed_by_dft": {"cubic_cell_side_angstrom": 13.989, "positions_angstrom": {"As": [[3.888, 12.17, 0.842], [5.397, 11.955, 4.375], [2.117, 1.789, 6.651], [10.432, 12.619, 4.555], [6.04, 6.625, 0.556], [10.313, 9.445, 8.948]], "Se": [[7.309, 10.483, 4.261], [11.786, 13.016, 13.666], [11.283, 2.04, 11.289], [6.948, 8.519, 1.81], [6.624, 4.912, 2.178], [9.118, 12.706, 2.479], [12.61, 9.059, 8.222], [5.101, 3.152, 7.716], [5.872, 1.277, 1.698], [12.409, 13.354, 3.357], [12.394, 4.751, 7.69], [9.476, 5.833, 13.292], [0.074, 2.055, 13.4], [12.858, 6.202, 1.087], [10.614, 1.97, 1.103], [3.751, 7.299, 1.145], [0.595, 11.128, 5.715], [4.404, 10.66, 13.049], [13.971, 1.069, 5.912], [3.864, 3.906, 13.804], [12.308, 3.8, 4.048], [0.758, 2.612, 9.654], [10.608, 7.521, 10.397], [6.286, 3.634, 9.624], [7.528, 12.912, 13.265], [10.545, 9.068, 0.059], [13.409, 7.053, 4.798], [4.481, 0.306, 12.225], [3.72, 10.62, 2.831], [4.675, 7.75, 4.752], [9.993, 6.628, 3.033], [4.733, 11.048, 6.472], [7.226, 2.853, 12.914], [6.115, 11.598, 9.958], [12.064, 12.694, 7.543], [7.388, 8.224, 7.233], [7.47, 8.894, 12.129], [0.52, 11.495, 10.77], [1.962, 13.303, 8.408]], "Si": [[5.876, 3.348, 0.736], [4.854, 8.57, 2.646], [6.094, 9.284, 5.78], [9.496, 7.93, 12.336], [10.699, 6.944, 0.89], [10.956, 13.766, 1.676], [13.458, 4.922, 5.678], [0.198, 4.801, 9.15], [5.65, 12.326, 12.061], [12.163, 5.929, 3.251], [13.382, 2.993, 11.439], [6.32, 0.831, 13.49], [0.289, 13.042, 6.979], [11.907, 1.287, 13.337], [12.54, 10.66, 6.605]], "Te": [[1.266, 12.41, 0.721], [10.857, 10.027, 4.86], [5.209, 7.954, 8.876], [8.58, 4.758, 8.862], [0.474, 9.833, 0.681], [7.218, 0.728, 5.205], [6.383, 6.834, 11.021], [3.553, 0.892, 4.57], [1.833, 1.544, 2.527], [2.484, 10.444, 9.368], [1.906, 4.324, 5.662], [2.516, 7.923, 10.601], [5.645, 0.644, 7.435], [2.635, 4.121, 2.089], [2.118, 6.21, 8.332], [9.674, 1.551, 6.127], [8.341, 12.782, 9.413], [8.751, 4.172, 6.282], [13.431, 5.495, 11.441], [10.306, 11.399, 10.736], [13.404, 9.687, 12.027]]}}, "run_times": ["a learned potential's quench at 0.5 K/ps in LAMMPS, 4 melts to a run, 4 runs (399 to 401 atoms): 5,422 to 7,036 s each on 4 vCPUs (AMD EPYC).", "a learned potential's quench of 6 small cells in LAMMPS (81 atoms): 234 s on 4 vCPUs (AMD EPYC).", "r²SCAN-D3 relaxation, 6 runs (80 to 82 atoms): 230 to 801 s each on 16 vCPUs (AMD EPYC).", "r²SCAN-D3 single point, 6 runs (80 to 82 atoms): 12 to 19 s each on 16 vCPUs (AMD EPYC).", "HSE06 single point, 6 runs (80 to 82 atoms): 39 to 48 s each on 16 vCPUs (AMD EPYC)."]}